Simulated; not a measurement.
{"title": "Br dissolved in AuAl₂, between its sites and at its vacancies", "series": ["Br in intermetallic compounds, at vacancies", "Br in intermetallic compounds, between the sites", "Light impurities in AuAl₂, at Al vacancies", "Light impurities in AuAl₂, at Au vacancies", "Light impurities in AuAl₂, between the sites"], "method": "Plane-wave PAW DFT in VASP 6.6.1, in a neutral periodic cell of the ideal crystal, of fixed size, with no spin–orbit coupling. The supercells have no spin, though PBEsol tested the guest's main structures for a moment. The learned potentials PET-MAD-S 1.6 and PET-OMat-S 1.0 proposed structures and shaped the optimiser's steps, and give none of the values. r²SCAN relaxed them with quicker settings: a coarse 2×2×2 k-mesh, a smearing of 0.2 eV, a cutoff of 400 eV, and softer PAW datasets, some with fewer semicore shells. Those also gave the guest's force constants, by central differences with the host held still. Its final energies are single points at 500 eV, with the recommended or harder datasets, on a 5×5×5 mesh in the coarse mesh's density (Harris's energy), extrapolated from a smearing of 0.1 eV to none. For those each structure was given any symmetry that it had within 0.1 Å, and stretched to those datasets' lattice, which was relaxed at 800 eV. r²SCAN+rVV10, PBEsol and RPBE gave single points at those structures on the coarse mesh, stretched to each one's own lattice (for r²SCAN+rVV10 only to first order, by the pressure), and take r²SCAN's correction for the mesh and its force constants. Each relaxed its own gases and elements.", "search": "Each potential relaxed the guest from starts all over the crystal and within 2.8 Å of each vacancy, and shook the lowest forms. Forms with a neighbour of another element in the vacancy, and the guest at that neighbour's site, were also sought. r²SCAN screened the unlike low ones by single points, and relaxed the likeliest. A lower form can be missed, and the guest meets no other defect or guest. Twenty random cases were searched again, harder and from another seed but with the same potentials. They gave no lower interstitial, and one trap that was 0.04 eV lower. ", "definitions": "A solution energy is that of putting one guest atom in the crystal, in the lowest form found, and is positive where that costs energy. It's static unless it has the zero-point energies, of the guest and the gas alone. At a vacancy the guest may take the empty site or lie beside it, and the removed atom joins its own pure element (face-centred cubic Al; face-centred cubic Au), so those energies are lower in a crystal that is poor in that element, and the sites are not for one equilibrium. A binding energy is that gained when an interstitial guest meets a vacancy that is already there. A solubility is the guests per host atom in equilibrium with 1 bar of each named gas, for an ideal gas and guests that don't meet. Above about −2 it only says how far the guest's activity must fall for the solution to be dilute, and any compound that the guest forms with the host would cap it. Values at a temperature count the guest's own harmonic vibrations and its equivalent places, but not the host's vibrations, expansion, melting or changes of phase, which can be worth a decade or two. A relaxation volume is the defect's swelling of the crystal at a fixed shape: the rise in the cell's pressure times its volume, over the bulk modulus for an even scaling of the perfect crystal. A free crystal's can differ much where the crystal is anisotropic or its atoms shift under pressure, and a small one even in sign. The strain energy is roughly what the even swelling would release, and hasn't been taken off.", "known_errors": "We found no sound measurement for this sort of guest and host, so these values are unchecked. In tests, a still finer mesh moved solution and binding energies by up to 0.07 eV (6%) in eight cases, harder datasets at 600 eV by up to 0.04 eV (1%) in six, and a self-consistent density moved five solution energies by up to 0.03 eV (1%). Seventeen metals' vacancies were within 3% of a second program's. The fine mesh's own correction can be 0.6 eV (20 to 60%), so the other methods, which borrow it, aren't wholly independent. The cell's size wasn't tested. Relaxation volumes come from the coarse mesh, and were up to 12% off for five interstitials, and probably about 20% for copper's vacancy, though one doubtful test gave 50%.", "doubts": ["Some of these results are doubtful; see the notes after them."], "host": {"name": "AuAl₂", "structure": "fluorite", "space_group": "Fm-3m (225)", "r²SCAN lattice constants, Å": [6.005, 6.005, 6.005], "r²SCAN bulk modulus, under a uniform stretch with no relaxation, GPa": 119, "supercell": "96 sites, about 12 Å or more from their images", "formation energy, eV per atom": {"r²SCAN": -0.49, "r²SCAN+rVV10": -0.47, "PBEsol": -0.46, "RPBE": -0.42}, "r²SCAN mean Bader charges, e": {"Au": -3.61, "Al": 1.81}}, "forms": {"as an interstitial": {"solution energy, eV": {"from Br₂ gas": {"static": {"r²SCAN": 2.96, "r²SCAN+rVV10": 2.81, "PBEsol": 2.77, "RPBE": 3.17}, "with zero-point energies": {"r²SCAN": 2.97, "r²SCAN+rVV10": 2.82, "PBEsol": 2.78, "RPBE": 3.18}}, "from HBr, leaving H₂": {"static": {"r²SCAN": 3.5, "r²SCAN+rVV10": 3.34, "PBEsol": 3.3, "RPBE": 3.65}, "with zero-point energies": {"r²SCAN": 3.5, "r²SCAN+rVV10": 3.33, "PBEsol": 3.29, "RPBE": 3.64}}}, "agreement": "r²SCAN, r²SCAN+rVV10, PBEsol and RPBE put the static solution energy from Br₂ gas from 2.77 to 3.17 eV, a spread of 14% of r²SCAN's value.", "log₁₀ of the solubility in this form": {"under Br₂": {"100 °C": {"r²SCAN": -44.2, "r²SCAN+rVV10": -42.1, "PBEsol": -41.6, "RPBE": -47.0}, "400 °C": {"r²SCAN": -26.2, "r²SCAN+rVV10": -25.0, "PBEsol": -24.7, "RPBE": -27.8}, "800 °C": {"r²SCAN": -17.8, "r²SCAN+rVV10": -17.0, "PBEsol": -16.9, "RPBE": -18.8}}, "under HBr and H₂": {"100 °C": {"r²SCAN": -51.9, "r²SCAN+rVV10": -49.7, "PBEsol": -49.2, "RPBE": -53.9}, "400 °C": {"r²SCAN": -30.6, "r²SCAN+rVV10": -29.4, "PBEsol": -29.1, "RPBE": -31.7}, "800 °C": {"r²SCAN": -20.7, "r²SCAN+rVV10": -19.9, "PBEsol": -19.7, "RPBE": -21.4}}}, "r²SCAN's lowest form": {"form": "The guest lies 0.76 Å from the nearest site, which is one of Au. Site with no atom of its own within 0.7 Å: Au (0.8 Å from the guest). An atom of Au (3.2 Å from the guest) lies off the sites, or shares one.", "guest's nearest atoms' distances, Å": {"Al": [2.64, 2.64, 2.64, 2.64], "Au": [3.2]}, "guest's Bader charge, e": -1.04, "guest's Bader volume, Å³": 29.0, "quanta of the guest's vibrations, meV": [12, 12, 17], "relaxation volume, Å³": 28.1, "strain energy of the fixed cell, eV": 0.17, "atoms around the guest (x y z from it, Å)": "Al -1.02 1.72 1.72; Al -1.02 -1.72 1.72; Al -1.02 1.72 -1.72; Al -1.02 -1.72 -1.72; Au 3.20 0.00 0.00; Al 2.46 1.72 1.72; Al 2.46 -1.72 1.72; Al 2.46 1.72 -1.72; Al 2.46 -1.72 -1.72"}}, "at the Al vacancy": {"lone vacancy's formation energy, eV": {"r²SCAN": 1.92, "r²SCAN+rVV10": 2.01, "PBEsol": 1.94, "RPBE": 1.5}, "solution energy, with the making of the vacancy, eV": {"from Br₂ gas": {"static": {"r²SCAN": 2.34, "r²SCAN+rVV10": 2.19, "PBEsol": 2.06, "RPBE": 2.4}, "with zero-point energies": {"r²SCAN": 2.35, "r²SCAN+rVV10": 2.2, "PBEsol": 2.07, "RPBE": 2.41}}, "from HBr, leaving H₂": {"static": {"r²SCAN": 2.89, "r²SCAN+rVV10": 2.72, "PBEsol": 2.59, "RPBE": 2.88}, "with zero-point energies": {"r²SCAN": 2.88, "r²SCAN+rVV10": 2.72, "PBEsol": 2.58, "RPBE": 2.88}}}, "binding energy, eV": {"static": {"r²SCAN": 2.54, "r²SCAN+rVV10": 2.63, "PBEsol": 2.66, "RPBE": 2.27}, "with zero-point energies": {"r²SCAN": 2.54, "r²SCAN+rVV10": 2.63, "PBEsol": 2.66, "RPBE": 2.27}}, "agreement": "r²SCAN, r²SCAN+rVV10, PBEsol and RPBE put the static binding energy from 2.27 to 2.66 eV, a spread of 15% of r²SCAN's value.", "log₁₀ of the vacancies per host atom that would trap half of the guests": {"100 °C": {"r²SCAN": -34.0, "r²SCAN+rVV10": -35.2, "PBEsol": -35.6, "RPBE": -30.3}, "400 °C": {"r²SCAN": -18.7, "r²SCAN+rVV10": -19.4, "PBEsol": -19.6, "RPBE": -16.7}, "800 °C": {"r²SCAN": -11.6, "r²SCAN+rVV10": -12.0, "PBEsol": -12.2, "RPBE": -10.3}}, "in r²SCAN": {"form": "The guest is on a site of Al, 0.0 Å from its centre.", "guest's nearest atoms' distances, Å": {"Au": [2.78, 2.78, 2.78, 2.78], "Al": [3.13, 3.13, 3.13, 3.13, 3.13, 3.13]}, "guest's Bader charge, e": -0.42, "guest's Bader volume, Å³": 23.4, "quanta of the guest's vibrations, meV": [14, 14, 14], "relaxation volume, Å³": 11.8, "strain energy of the fixed cell, eV": 0.03, "atoms around the guest (x y z from it, Å)": "Au 1.60 1.60 1.60; Au -1.60 -1.60 1.60; Au 1.60 -1.60 -1.60; Au -1.60 1.60 -1.60; Al 0.00 -3.13 0.00; Al 0.00 3.13 0.00; Al -3.13 0.00 0.00; Al 3.13 0.00 0.00; Al 0.00 0.00 -3.13; Al 0.00 0.00 3.13"}}, "at the Au vacancy": {"lone vacancy's formation energy, eV": {"r²SCAN": 3.09, "r²SCAN+rVV10": 3.07, "PBEsol": 2.85, "RPBE": 2.63}, "solution energy, with the making of the vacancy, eV": {"from Br₂ gas": {"static": {"r²SCAN": 2.79, "r²SCAN+rVV10": 2.63, "PBEsol": 2.75, "RPBE": 3.17}, "with zero-point energies": {"r²SCAN": 2.79, "r²SCAN+rVV10": 2.63, "PBEsol": 2.75, "RPBE": 3.17}}, "from HBr, leaving H₂": {"static": {"r²SCAN": 3.33, "r²SCAN+rVV10": 3.16, "PBEsol": 3.28, "RPBE": 3.65}, "with zero-point energies": {"r²SCAN": 3.31, "r²SCAN+rVV10": 3.15, "PBEsol": 3.26, "RPBE": 3.64}}}, "binding energy, eV": {"static": {"r²SCAN": 3.26, "r²SCAN+rVV10": 3.24, "PBEsol": 2.87, "RPBE": 2.63}, "with zero-point energies": {"r²SCAN": 3.27, "r²SCAN+rVV10": 3.25, "PBEsol": 2.88, "RPBE": 2.64}}, "agreement": "r²SCAN, r²SCAN+rVV10, PBEsol and RPBE put the static binding energy from 2.63 to 3.26 eV, a spread of 19% of r²SCAN's value.", "log₁₀ of the vacancies per host atom that would trap half of the guests": {"100 °C": {"r²SCAN": -44.3, "r²SCAN+rVV10": -44.1, "PBEsol": -39.1, "RPBE": -35.8}, "400 °C": {"r²SCAN": -24.7, "r²SCAN+rVV10": -24.6, "PBEsol": -21.8, "RPBE": -20.0}, "800 °C": {"r²SCAN": -15.6, "r²SCAN+rVV10": -15.5, "PBEsol": -13.8, "RPBE": -12.6}}, "in r²SCAN": {"form": "The guest is on a site of Au, 0.0 Å from its centre.", "guest's nearest atoms' distances, Å": {"Al": [2.95, 2.95, 2.95, 2.95, 2.95, 2.95, 2.95, 2.95]}, "guest's Bader charge, e": -1.05, "guest's Bader volume, Å³": 30.4, "quanta of the guest's vibrations, meV": [9, 9, 9], "relaxation volume, Å³": 13.9, "strain energy of the fixed cell, eV": 0.04, "atoms around the guest (x y z from it, Å)": "Al -1.70 -1.70 -1.70; Al -1.70 1.70 -1.70; Al 1.70 -1.70 -1.70; Al 1.70 1.70 -1.70; Al -1.70 -1.70 1.70; Al -1.70 1.70 1.70; Al 1.70 -1.70 1.70; Al 1.70 1.70 1.70"}}}, "notes_on_the_results": {"doubts": ["In the lowest interstitial at least one of the host's atoms has left its own site, which may take a high barrier. The values assume that such an atom stays near, though it may go off altogether and leave the guest with a vacancy. By the quicker settings, the guest in the undisturbed crystal lies about 1.1 eV higher, and would have a higher solution energy, a stronger binding to vacancies and perhaps a lower barrier, by up to that much."]}, "run_times": ["a perfect crystal, relaxed in r²SCAN in VASP, 4 runs (1 to 3 atoms): 50 to 234 s each on 32 vCPUs (AMD EPYC, Intel Xeon).", "a perfect crystal, relaxed in PBEsol in VASP, 3 runs (1 to 3 atoms): 27 to 57 s each on 32 vCPUs (AMD EPYC).", "a perfect crystal, relaxed in RPBE in VASP, 3 runs (1 to 3 atoms): 27 to 71 s each on 32 vCPUs (AMD EPYC).", "a perfect crystal, relaxed in r²SCAN+rVV10 in VASP, 3 runs (1 to 3 atoms): 52 to 129 s each on 32 vCPUs (AMD EPYC).", "a reference gas, relaxed in r²SCAN in VASP, with its vibrations, 3 runs (2 atoms): 171 to 225 s each on 16 vCPUs (AMD EPYC).", "a reference gas, relaxed in PBEsol in VASP, with its vibrations, 3 runs (2 atoms): 78 to 195 s each on 16 vCPUs (AMD EPYC).", "a reference gas, relaxed in RPBE in VASP, with its vibrations, 3 runs (2 atoms): 80 to 177 s each on 16 vCPUs (AMD EPYC).", "a reference gas, relaxed in r²SCAN+rVV10 in VASP, with its vibrations, 3 runs (2 atoms): 389 to 766 s each on 16 vCPUs (AMD EPYC).", "single points in r²SCAN and r²SCAN+rVV10 in VASP, with Bader charges by critic2, and r²SCAN's levels on the fine mesh, 9 runs (95 to 97 atoms): 839 to 5,684 s each on 32 vCPUs (AMD EPYC, Intel Xeon).", "a PBEsol single point in VASP, on the coarse mesh, 9 runs (95 to 97 atoms): 252 to 454 s each on 16 vCPUs (AMD EPYC, Intel Xeon).", "a RPBE single point in VASP, on the coarse mesh, 9 runs (95 to 97 atoms): 264 to 680 s each on 16 vCPUs (AMD EPYC, Intel Xeon).", "a search for forms and paths with the learned potential PET-MAD-S 1.6, which only proposes structures (97 atoms): 704 s on 8 vCPUs (AMD EPYC).", "a search for forms and paths with the learned potential PET-OMat-S 1.0, which only proposes structures (97 atoms): 669 s on 8 vCPUs (AMD EPYC).", "the choice of the next runs, with any further paths from the learned potential PET-MAD-S 1.6, 14 runs: 2 to 194 s each on 4 vCPUs (AMD EPYC, Intel Xeon).", "a r²SCAN single point in VASP, to screen a proposed structure, 41 runs (95 to 97 atoms): 227 to 616 s each on 16 vCPUs (AMD EPYC, Intel Xeon).", "a r²SCAN relaxation in VASP, with the guest's force constants, 7 runs (96 to 97 atoms): 850 to 3,550 s each on 32 vCPUs (AMD EPYC, Intel Xeon).", "a r²SCAN search for a saddle in VASP, with the guest's force constants and a descent to its ends, 8 runs (97 atoms): 762 to 3,701 s each on 32 vCPUs (AMD EPYC, Intel Xeon).", "a r²SCAN search for a saddle in VASP, from an elastic band, with the guest's force constants and a descent to its ends (97 atoms): 883 s on 32 vCPUs (AMD EPYC).", "PBEsol single points in VASP, with and without spin, 4 runs (96 to 97 atoms): 627 to 789 s each on 16 vCPUs (AMD EPYC, Intel Xeon).", "a search for single sites' forms with the learned potential PET-MAD-S 1.6, which only proposes structures, 2 runs (95 atoms): 153 to 344 s each on 4 vCPUs (AMD EPYC, Intel Xeon).", "a search for single sites' forms with the learned potential PET-OMat-S 1.0, which only proposes structures, 2 runs (95 atoms): 200 to 285 s each on 4 vCPUs (AMD EPYC).", "a r²SCAN relaxation in VASP, 2 runs (95 atoms): 561 to 625 s each on 32 vCPUs (AMD EPYC).", "a search for the guest's forms at a vacancy with the learned potential PET-MAD-S 1.6, which only proposes structures, 4 runs (96 atoms): 165 to 239 s each on 8 vCPUs (AMD EPYC).", "a search for the guest's forms at a vacancy with the learned potential PET-OMat-S 1.0, which only proposes structures, 2 runs (96 atoms): 89 to 199 s each on 8 vCPUs (AMD EPYC, Intel Xeon)."]}